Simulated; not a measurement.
{"what": "One Ar atom of 50 eV hits a rearranged form of amorphous Si₃N₄ with F and NH, at 55° from the normal, as an ion from a plasma would", "aimed_at": "point 1 of an evenly scattered sequence, travelling at 198° from the x axis", "series": "Other records change one of the energy, the projectile, the angle, the aim and the surface.", "method": "Born–Oppenheimer dynamics on r²SCAN forces from plane-wave PAW DFT in VASP, at a cutoff of 400 eV, with the PAW files Si_GW, N_GW_new, H_GW, F_GW_new and Ar_GW, the Γ point, Gaussian smearing of 0.08 eV and no dipole correction. Our script moved the atoms by velocity Verlet, with a varying time step. The slab was relaxed in r²SCAN, to forces of 0.02 eV/Å, and starts at rest, with no thermal or zero-point motion. The Ar arrives as a neutral atom with 50 eV far from the surface, and stands for an ion that has been neutralised on its way in. The atoms at the slab's back are on weak springs, with friction and a mass of at least 16 daltons, so that they take up the shock as a deep solid would. Atoms over 6.1 Å to the side of the first contact have a weaker friction, which takes up what would have spread sideways, unless the projectile has touched them or they're off their sites. Spin-polarised states are tried as atoms come loose. They're also tried every 70 steps while a bond is broken. Up to 32 more trials come every four steps while a recoil of B, C, N, O, S, Se, Mo or W that has been torn from its bonds has no moment, or has come back with a high spin (when a lower one is tried), and up to 20 of them every ten steps while a bond is broken and there's no spin. A torn recoil counts as loose. If a trial's state is lower, and the atom or group that gains the moment is loose, that gets the difference back as motion, having been pulled back by too high a state. Otherwise the difference is lost. Whatever comes clear of the slab is taken out of the cell, and its energy is corrected for the rest of its way by calculating it and the slab apart. The run ends 60 fs after the last atom had 1 eV or was on its way out, or at a limit of time or steps. It goes on for up to 510 fs after the hardest collision while a halogen, or a projectile heavier than He, is driven in and most of the energy is potential, since it may then rebound. If a bond has changed, an atom other than H is over 2 Å from its place, or the slab has gained or lost an atom, it's then relaxed with its back held, which is a sudden quench. Any fall to another spin state that VASP made by itself, between trials, counts in the total's error.", "surface": "The slab was cut from a glass that learned NEP potentials quenched from the melt, and that r²SCAN+rVV10 relaxed to zero stress. Its lower part is held, and the cut bonds there are capped with H. The learned PET-MAD-S 1.6 annealed both the glass and the slab's top, and r²SCAN+rVV10 then chose among several forms. This is one patch of 1.2 nm² of one glass, whose sites differ from each other and from other patches'. Its top has tetrahedra that share an edge, which may be unusually reactive. All that, and any count in its name, describes the surface as it was first made. A further search with nothing added, on learned potentials and then in DFT, found a rearranged form, which is the start here. Its energy against the first, in eV a cell, is -0.44 in r²SCAN+rVV10, -0.82 in RPBE and -0.46 in rev-vdW-DF2. Back bonds broken: 2 Si–N. New ones: 2 Si–N. Pairs of tetrahedra that share an edge, which may be unusually reactive: 6, against 5 at first. A real surface needn't have this form. For this impact it was repeated sideways, to 2 times the area. The cell is Si₆₂N₈₂F₁₀H₃₆, over 233 Å², and 8.8 Å thick. Here only 54 atoms count as its back, and the rest are free.", "known_errors": "This is one trajectory, and no yield or mean. The first collision changes smoothly with the aim and the energy, but what leaves and what damage stays can change wholly with a shift of a few tenths of an Å, as a real surface's vibrations would bring. The surface is undamaged, where one under a plasma is soon disordered. The electrons stay in their ground state, so an ion's neutralisation energy and any heating of the electrons are left out. Along the part of its path that lies no more than 1 Å outside the slab, Lindhard and Scharff's formula puts the projectile's loss to them at 3.7 eV (7% of its energy), which is only a rough guide for so slow an atom, and ignores the slab's gap, which should lessen it. The usual cells' sizes and frictions were tested with the learned potential NEP89 and a ZBL repulsion, on 780 impacts of Ar at 25 to 75 eV on 13 surfaces, against cells of about 800 to 1,500 atoms, which for the amorphous ones were wider but no deeper. The projectile's fate was the same in 97%, and the energy that it kept differed by a mean 0.4% of the impact's. Where either cell lost an atom off its top, both lost as many in about 70%. The counts of broken bonds differed by 28% of their mean. This sort of impact hasn't been checked against measurements.", "depths": "Depths count down from the host's top, which is the highest atom of its own elements in the slab at rest, outside any loose molecule, and are negative above that. Bonds are judged by distance.", "first_atoms_near_the_line_of_flight_in_r²SCAN": [{"atom": "F", "depth_Å": 0.37, "off_the_line_by_Å": 0.4, "bonded_to": "1 Si", "its_shortest_bond_Å": 1.6, "Bader_charge_e": -0.85}, {"atom": "Si", "depth_Å": 1.52, "off_the_line_by_Å": 1.87, "bonded_to": "3 N and 1 F", "its_shortest_bond_Å": 1.6, "Bader_charge_e": 3.14}, {"atom": "Si", "depth_Å": 2.41, "off_the_line_by_Å": 1.49, "bonded_to": "4 N", "its_shortest_bond_Å": 1.76, "Bader_charge_e": 3.04}, {"atom": "N", "depth_Å": 2.86, "off_the_line_by_Å": 1.34, "bonded_to": "3 Si", "its_shortest_bond_Å": 1.69, "Bader_charge_e": -2.28}], "outcome_in_r²SCAN": "The Ar is reflected, and keeps 10.73 eV (21.5% of its energy). Nothing else leaves within 230 fs. Once relaxed, atoms of the slab that have moved by over 1 Å: 1 F (it began 0.4 Å beneath the host's top). The furthest move is 5.07 Å. Bonds between its remaining atoms that are broken: 1 Si–F. New ones: 1 Si–F (1.68 Å).", "the_trajectory_in_r²SCAN": {"fs": 230, "steps": 189, "the_projectile's_greatest_depth_Å": -0.34, "its_closest_approaches_Å": {"F": 1.42, "H": 1.81, "N": 2.09, "Si": 2.2}, "falls_to_a_lower_electronic_state": ["0.67 eV at 53 fs"], "what_came_clear": [{"what": "Ar", "through": "the top", "clear_after_fs": 143, "kinetic_energy_far_away_eV": 10.73, "degrees_from_the_normal": 63, "turned_by_degrees": 62, "cost_of_the_rest_of_its_way_when_taken_out_eV": 0.03}], "greatest_kinetic_energy_of_one_of_the_slab's_atoms_eV": {"Si": {"in_the_trajectory": 4.65, "from_a_head-on_collision_of_two_free_atoms": 48.48}, "N": {"in_the_trajectory": 7.46, "from_a_head-on_collision_of_two_free_atoms": 38.44}, "F": {"in_the_trajectory": 26.74, "from_a_head-on_collision_of_two_free_atoms": 43.68}, "H": {"in_the_trajectory": 0.7, "from_a_head-on_collision_of_two_free_atoms": 4.8}}, "where_the_energy_is_at_the_end_eV": {"the_motion_of_all_that_left": 10.73, "the_motion_of_all_that_stayed": 11.23, "potential_energy": 14.52, "taken_up_by_friction": 12.99, "lost_in_changes_of_electronic_state": 0.66, "lost_by_the_total's_error": -0.13}, "some_steps": {"columns": ["fs", "the projectile's depth, Å", "its kinetic energy, eV", "its nearest atom, Å", "the slab's kinetic energy, eV", "the potential energy, eV"], "rows": [[0.8, -3.36, 50.0, "H 3.04", 0.0, 0.0], [5.0, -2.99, 49.96, "H 2.79", 0.0, 0.03], [9.2, -2.62, 49.91, "H 2.69", 0.0, 0.07], [13.4, -2.25, 49.88, "H 2.74", 0.0, 0.09], [17.6, -1.88, 49.79, "N 2.88", 0.0, 0.17], [21.8, -1.51, 49.37, "N 2.52", 0.01, 0.56], [26.0, -1.15, 48.19, "N 2.32", 0.08, 1.65], [30.2, -0.82, 43.25, "F 1.75", 0.51, 6.12], [34.7, -0.54, 27.88, "F 1.42", 7.1, 14.97], [50.2, -0.34, 16.08, "N 2.67", 19.41, 14.39], [79.0, -0.48, 15.61, "H 2.22", 10.36, 22.63], [103.7, -0.97, 10.38, "N 2.45", 13.24, 23.59], [139.8, -2.11, 10.76, "F 3.53", 15.06, 18.81], [180.2, null, null, null, 12.56, 17.85], [221.3, null, null, null, 12.14, 14.34]]}}, "the_hardest_collision": {"about": "The step with the greatest force on the projectile, before anything had left. Its potential energy counts from the slab at rest and the projectile far away, and is a single point in each method on r²SCAN's structures.", "fs": 34.7, "depth_Å": -0.54, "nearest_atom": "F", "distance_Å": 1.42, "r²SCAN_force_eV_per_Å": 40.2, "the_projectile's_kinetic_energy_eV": 27.88, "potential_energy_eV": {"r²SCAN": 14.96, "r²SCAN+rVV10": 14.81, "PBEsol": 14.19, "RPBE": 15.27}, "the_methods'_spread": "1.08 eV, which is 2% of the impact's energy"}, "afterwards": {"about": "The slab was relaxed in r²SCAN to forces of 0.07 eV/Å, which can leave a few tenths of an eV of strain. The lasting energy is that of this slab, and of each atom or group that was taken out, relaxed and at rest, over the untouched slab's and the free projectile's. The other methods' are single points on r²SCAN's structures. Each atom's places are those of its periodic image that began nearest the first contact, which needn't be the one that was pushed.", "lasting_energy_eV (negative is downhill)": {"r²SCAN": 3.94, "r²SCAN+rVV10": 3.87, "PBEsol": 3.63, "RPBE": 3.99}, "methods_on_its_sign": "they agree", "starting_places_with_no_like_atom_within_1_Å": "1 F", "the_furthest_moves_of_over_1_Å": ["F from -3.66 -1.54 -0.37 to -4.13 -5.82 -3.05"]}, "starting_structure": {"about": "36 atoms at and beneath the first contact, relaxed in r²SCAN. All places are in Cartesian Å, with x and y from the aim, and z from the host's top. The line of flight crosses x = y = 0 at z = 2.67.", "cell": [[-10.136, 10.854, 0.0], [-11.321, -10.854, 0.0], [0.0, 0.0, 22.8]], "r²SCAN_gap_on_these_k-points_eV": 4.48, "atoms": ["H 1.49 -0.95 0.65", "F -4.29 2.34 0.61", "N 1.28 -0.20 0.00", "F -3.66 -1.54 -0.37", "H -2.06 2.84 -0.58", "H -1.74 0.68 -0.75", "Si -4.24 2.18 -0.97", "N -1.41 -0.26 -0.98", "H -1.80 -3.53 -0.99", "Si 2.36 0.56 -1.05", "N -2.57 2.37 -1.32", "Si 0.22 -0.36 -1.37", "N -5.17 0.78 -1.45", "Si -2.55 -1.38 -1.52", "N -1.79 -2.87 -1.76", "N 1.11 0.87 -2.20", "N 0.69 -1.73 -2.31", "Si -5.65 -0.65 -2.41", "N 0.16 -4.61 -2.41", "Si -0.39 -2.98 -2.75", "N -5.34 -2.34 -2.86", "Si -2.07 2.64 -2.95", "Si 2.30 -1.60 -2.96", "N -3.26 -0.99 -3.03", "Si 0.71 2.27 -3.12", "N -0.81 1.72 -3.71", "N -3.40 2.07 -3.86", "Si -3.94 -2.42 -3.90", "N -5.40 0.08 -4.03", "Si -3.72 0.37 -4.04", "N -3.09 -3.91 -4.27", "N -0.60 -2.65 -4.40", "Si -1.13 1.01 -5.31", "Si -1.70 -3.60 -5.31", "N -2.61 0.09 -5.33", "N -4.27 -2.02 -5.58"]}, "run_times": ["r²SCAN relaxation in VASP, 2 runs (190 atoms): 3,212 to 3,741 s each on 32 vCPUs (AMD EPYC, Intel Xeon).", "single points of a free atom or molecule in VASP, in several spin states (r²SCAN) (1 atoms): 32 s on 16 vCPUs (AMD EPYC).", "a leg of a r²SCAN trajectory in VASP, 3 runs (191 atoms): 4,870 to 7,386 s each on 32 vCPUs (Intel Xeon).", "r²SCAN relaxation in VASP, after an impact (190 atoms): 2,629 s on 32 vCPUs (Intel Xeon).", "single points in VASP (r²SCAN, r²SCAN+rVV10, PBEsol, RPBE), 3 runs (190 to 191 atoms): 319 to 479 s each on 32 vCPUs (AMD EPYC, Intel Xeon).", "single points of a free atom or molecule in VASP, in several spin states (r²SCAN, r²SCAN+rVV10, PBEsol, RPBE) (1 atoms): 54 s on 16 vCPUs (AMD EPYC).", "r²SCAN single point in VASP, with Bader's charges by critic2 (190 atoms): 361 s on 32 vCPUs (AMD EPYC)."]}